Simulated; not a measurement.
{"material": "Pm-3m RuAl(110) on P-3m1 Nd₂O₃(0001)", "family": "metals on semiconductors and insulators", "design": {"substrate": "Nd2O3", "film": "RuAl", "fit": 1}, "method": "One abrupt interface between two stoichiometric slabs in vacuum, at 0 K, with the film strained to the substrate. Indices are on the axes of each space group's standard setting. Each crystal was relaxed beforehand in r²SCAN+rVV10 in VASP. The learned potential PET-MAD ranked its faces and endings, and with D3 chose the arrangement, and but for magnetic metals and some other magnets set the film's thinning and inner displacements and each slab's far face, which DFT holds as they are. r²SCAN+rVV10 in our DFT code (PAW, 480 eV, dipole correction) relaxed up to 6 Å on each side of the interface, and the same atoms of each slab alone, for up to three pairs of endings. The values are those of the pair with the highest work of separation less the cost of its two cuts, which is the potential's less what the bare slabs gain in DFT. Band edges are those of the unstrained bulk crystals in HSE06, plus any spin–orbit shift from r²SCAN in VASP, lined up by the atoms' potentials in each slab's middle, and followed to the interface along any field there.", "check_against_measurements": {"summary": "The barriers were compared with published measurements on 249 pairs, whatever face was measured and with a pair's two barriers related by its measured gap, and were 0.45 eV off for electrons and 0.53 for holes (root mean square), with the largest misses on wide gaps. Their differences between two substrates under one metal beat predicting none, though for electrons only narrowly without the gaps of over 5 eV, but those between two metals on one substrate didn't: they were 0.44 eV off against 0.38, though 70% of those measured at 0.2 eV or more had the right sign. The works were compared with those of 62 pairs, mostly from liquid drops on ceramics or glass and then raised by 28% (the median by which the solid metals' calculated surface energies exceed their liquids' measured surface tensions), and were 0.76 J/m² too high on average, most of all on nitrides, SiC and diamond, and their differences were worse than predicting none (1.04 against 0.54 J/m²). The dipole is unchecked. Where two metals' barriers were calculated to differ by 0.65 eV or more, the measured difference was typically a third of that, so a ranking of metals is the calculation's, and may not hold in real contacts. The 25 electron barriers that were calculated at 0.6 eV or less, with 1.5 eV or more for holes, were 0.5 eV too low on average. About a fifth of the library was added after this comparison: most of its magnets, ordered alloys and semimetals, every crystal of over 24 atoms, and those with Pr, Nd or a noble gas. Eleven electron barriers with those metals, seven of them Cr's, were then 0.77 eV off, or 0.43 without Cr on BN, which was 2.2 eV too low. Three more were stopped unfinished.", "properties": {"electron barrier": {"bar": "missed, with an error in a change of substrate of 0.63 eV, against a bar of 0.40 and 1.31 for predicting no change", "least_change_taken_as_resolved": "0.65 eV"}, "hole barrier": {"bar": "missed, with an error in a change of substrate of 0.80 eV, against a bar of 0.40 and 1.71 for predicting no change", "least_change_taken_as_resolved": "0.8 eV"}}, "failed": {"a barrier's change between two metals on one substrate": "an error of 0.44 eV, against a bar of 0.40 and 0.38 for predicting no change", "work of separation": "an error in a change of 1.04 J/m², against a bar of 0.45 and 0.54 for predicting no change"}}, "known_limit": "Against measurements of liquid metals on crystals with a gap, this method's works of separation did worse than predicting no change. They are those of ideal, clean faces, and can be many times the measured ones, above all on diamond, SiC and nitrides.", "warnings": ["The 4f electrons of Nd are held in the core, as for a trivalent atom, by pslibrary's PAW files with an added f projector that was set by agreement with VASP.", "In real Nd₂O₃, 4f levels can lie inside this gap, which may then be narrower by half an eV or more, and neither code has them.", "Nothing tests how far the two crystals would react in time, or whether this interface could be grown. Other faces, endings or oxygen contents can give very different values."], "substrate": {"formula": "Nd2O3", "space_group": "P-3m1", "lattice_lengths_A": [3.841, 3.841, 5.984], "face": "(0001)", "cells_in_the_ending": 1, "outer_planes_before_relaxing": "O, Nd at 0.6 Å, O at 2.1 Å", "on_the_relaxed_bare_face": "each element's outermost atom lies at a depth of 0.0 Å for O and 0.6 Å for Nd", "hse06_gap_eV": 5.27, "r2scan_rvv10_gap_without_spin_orbit_coupling_eV": 4.22, "spin_orbit_coupling_included": true, "bare_ionisation_energy_eV": 6.73, "bare_electron_affinity_eV": 1.46}, "film": {"formula": "RuAl", "space_group": "Pm-3m", "lattice_lengths_A": [2.979, 2.979, 2.979], "face": "(110)", "cells_in_the_ending": 1, "outer_planes_before_relaxing": "RuAl, RuAl at 2.1 Å", "on_the_relaxed_bare_face": "each element's outermost atom lies at a depth of 0.0 Å for Ru and 0.0 Å for Al", "note": "The lattice lengths are the unstrained crystal's, and the bare levels the strained film's.", "bare_work_function_eV": 4.82}, "fit": "8 cells of RuAl(110) on 8 of Nd₂O₃(0001), with [1-11] along [5-4-10], in 102.2 Å² and 256 atoms; the film is strained by +3.7% and −1.8% in the plane and −0.5% along its normal", "values": {"electron_barrier_eV": 1.58, "hole_barrier_eV": 3.69, "work_of_separation_J_per_m2": 1.38, "shortest_distance_across_A": 1.91, "interface_dipole_eV": 1.78}, "standard_errors": {}, "definitions": {"electron_barrier_eV": "The substrate's conduction edge less the Fermi level.", "hole_barrier_eV": "The Fermi level less the substrate's valence edge.", "work_of_separation_J_per_m2": "The energy to part the interface into two relaxed slabs, with the film still strained.", "shortest_distance_across_A": "The shortest distance between an atom of the substrate and one of the film.", "interface_dipole_eV": "How far joining raises the film's levels against the substrate's, from where a common vacuum level puts them."}, "search": ["the learned potential PET-MAD, with D3's dispersion, relaxed 32 placings, and has a work of separation of 1.48 J/m² for this one", "Nd₂O₃ ends, before relaxing and in one cell of its face, in O, Nd at 0.6 Å, O at 2.1 Å", "RuAl ends, before relaxing and in one cell of its face, in RuAl, RuAl at 2.1 Å", "the potential has no spin, and was given La in place of Nd"], "other_endings": [], "bonding": "shortest distance across 1.91 Å (Al–O, the film's atom first); contacts within 1.17 times their covalent radii and 0.7 Å of both atoms' shortest: Al–O 3.9 per nm² at 1.91–1.95 Å, Ru–O 8.8 per nm² at 2.21–2.47 Å, Ru–Nd 3.9 per nm² at 2.81–2.97 Å, Al–Nd 3.9 per nm² at 2.95–3.54 Å", "structure": {"cell_A": [[-1.921, 9.98, 0.0], [-9.603, -3.327, 0.0], [0.0, 0.0, 50.4]], "symbols": "O Nd O Nd O O Nd O Nd O O Nd O Nd O O Nd O Nd O O Nd O Nd O O Nd O Nd O O Nd O Nd O O Nd O Nd O O Nd O Nd O O Nd O Nd O O Nd O Nd O O Nd O Nd O O Nd O Nd O O Nd O Nd O O Nd O Nd O O Nd O Nd O O Nd O Nd O O Nd O Nd O O Nd O Nd O O Nd O Nd O O Nd O Nd O O Nd O Nd O O Nd O Nd O O Nd O Nd O O Nd O Nd O O Nd O Nd O O Nd O Nd O O Nd O Nd O O Nd O Nd O O Nd O Nd O O Nd O Nd O O Nd O Nd O Ru Al Ru Al Ru Al Ru Al Ru Al Ru Al Ru Al Ru Al Ru Al Ru Al Ru Al Ru Al Ru Al Ru Al Ru Al Ru Al Ru Al Ru Al Ru Al Ru Al Ru Al Ru Al Ru Al Ru Al Ru Al Ru Al Ru Al Ru Al Ru Al Ru Al Ru Al Ru Al Ru Al Ru Al Ru Al Ru Al Ru Al Ru Al Ru Al Ru Al Ru Al Ru Al Ru Al Ru Al Ru Al Ru Al Ru Al Ru Al", "substrate_atoms": 160, "positions_from_the_learned_potential_A": [[-7.68, 2.22, 7.58], [-5.76, 1.11, 8.26], [-7.68, 0.01, 9.83], [-7.68, 2.22, 11.36], [-5.76, 1.11, 12.05], [-7.68, 2.22, 13.87], [-5.76, 1.11, 14.51], [-7.68, 0.0, 15.98], [-7.68, 2.22, 17.46], [-5.76, 1.11, 18.1], [-7.68, 2.22, 19.85], [-5.76, 1.11, 20.49], [-7.68, 0.0, 21.97], [-7.68, 2.22, 23.45], [-5.76, 1.11, 24.09], [-7.68, 2.2, 25.91], [-5.73, 1.1, 26.55], [-7.64, 0.05, 28.28], [-7.65, 2.19, 29.56], [-5.75, 1.18, 30.86], [-9.6, 5.54, 7.58], [-7.68, 4.43, 8.26], [-9.6, 3.33, 9.83], [-9.61, 5.54, 11.36], [-7.68, 4.44, 12.05], [-9.6, 5.54, 13.87], [-7.68, 4.44, 14.51], [-9.6, 3.33, 15.98], [-9.6, 5.54, 17.46], [-7.68, 4.44, 18.1], [-9.6, 5.54, 19.85], [-7.68, 4.44, 20.49], [-9.6, 3.33, 21.97], [-9.6, 5.54, 23.45], [-7.68, 4.44, 24.09], [-9.61, 5.53, 25.9], [-7.7, 4.42, 26.55], [-9.45, 3.27, 28.17], [-9.6, 5.52, 29.62], [-7.78, 4.32, 30.72], [-3.84, 2.22, 7.58], [-1.92, 1.11, 8.26], [-3.84, 0.01, 9.83], [-3.84, 2.22, 11.36], [-1.92, 1.11, 12.05], [-3.84, 2.22, 13.87], [-1.92, 1.11, 14.51], [-3.84, 0.0, 15.98], [-3.84, 2.22, 17.46], [-1.92, 1.11, 18.1], [-3.84, 2.22, 19.85], [-1.92, 1.11, 20.49], [-3.84, 0.0, 21.97], [-3.84, 2.22, 23.45], [-1.92, 1.11, 24.09], [-3.82, 2.25, 25.93], [-1.91, 1.14, 26.63], [-4.0, 0.08, 28.15], [-3.84, 2.28, 29.7], [-2.02, 1.0, 30.21], [-5.76, 5.54, 7.58], [-3.84, 4.43, 8.26], [-5.76, 3.33, 9.83], [-5.76, 5.54, 11.36], [-3.84, 4.44, 12.05], [-5.76, 5.54, 13.87], [-3.84, 4.44, 14.51], [-5.76, 3.33, 15.98], [-5.76, 5.54, 17.46], [-3.84, 4.44, 18.1], [-5.76, 5.54, 19.85], [-3.84, 4.44, 20.49], [-5.76, 3.33, 21.97], [-5.76, 5.54, 23.45], [-3.84, 4.44, 24.09], [-5.77, 5.54, 25.91], [-3.84, 4.47, 26.58], [-5.81, 3.3, 28.24], [-5.84, 5.52, 29.71], [-3.82, 4.58, 30.16], [-5.76, -1.11, 7.58], [-5.76, 7.76, 8.26], [-7.68, 6.66, 9.83], [-5.76, -1.11, 11.36], [-5.76, 7.76, 12.05], [-5.76, -1.11, 13.87], [-5.76, 7.76, 14.51], [-7.68, 6.65, 15.98], [-5.76, -1.11, 17.46], [-5.76, 7.76, 18.1], [-5.76, -1.11, 19.85], [-5.76, 7.76, 20.49], [-7.68, 6.65, 21.97], [-5.76, -1.11, 23.45], [-5.76, 7.76, 24.09], [-5.78, -1.12, 25.92], [-5.77, 7.75, 26.57], [-7.75, 6.6, 28.16], [-5.77, -1.06, 29.61], [-5.86, 7.75, 30.16], [-9.6, -1.11, 7.58], [-7.68, -2.22, 8.26], [-9.6, -3.32, 9.83], [-9.61, -1.11, 11.36], [-7.68, -2.22, 12.05], [-9.6, -1.11, 13.87], [-7.68, -2.22, 14.51], [0.0, 0.0, 15.98], [-9.6, -1.11, 17.46], [-7.68, -2.22, 18.1], [-9.6, -1.11, 19.85], [-7.68, -2.22, 20.49], [0.0, 0.0, 21.97], [-9.6, -1.11, 23.45], [-7.68, -2.22, 24.09], [-9.6, -1.12, 25.91], [-7.7, -2.25, 26.59], [-11.43, 6.65, 28.18], [-9.61, -1.16, 29.99], [-7.49, -2.33, 30.68], [-1.92, 5.54, 7.58], [-9.6, 1.11, 8.26], [-1.92, 3.33, 9.83], [-1.92, 5.54, 11.36], [-9.6, 1.11, 12.05], [-1.92, 5.54, 13.87], [-9.6, 1.11, 14.51], [-1.92, 3.33, 15.98], [-1.92, 5.54, 17.46], [-9.6, 1.11, 18.1], [-1.92, 5.54, 19.85], [-9.6, 1.11, 20.49], [-1.92, 3.33, 21.97], [-1.92, 5.54, 23.45], [-9.6, 1.11, 24.09], [-1.9, 5.54, 25.94], [-9.59, 1.08, 26.57], [-1.88, 3.31, 28.21], [-1.87, 5.53, 29.54], [-9.54, 1.23, 30.65], [-3.84, 8.87, 7.58], [-1.92, 7.76, 8.26], [-3.84, 6.66, 9.83], [-3.84, 8.87, 11.36], [-1.92, 7.76, 12.05], [-3.84, 8.87, 13.87], [-1.92, 7.76, 14.51], [-3.84, 6.65, 15.98], [-3.84, 8.87, 17.46], [-1.92, 7.76, 18.1], [-3.84, 8.87, 19.85], [-1.92, 7.76, 20.49], [-3.84, 6.65, 21.97], [-3.84, 8.87, 23.45], [-1.92, 7.76, 24.09], [-3.86, 8.91, 25.93], [-1.95, 7.78, 26.56], [-3.85, 6.69, 28.02], [-3.85, 8.79, 29.64], [-1.86, 7.7, 30.2], [-3.97, 1.6, 42.82], [-6.61, 2.01, 42.8], [-5.53, 3.05, 40.74], [-5.05, 0.56, 40.77], [-3.97, 1.59, 38.68], [-6.61, 2.01, 38.67], [-5.54, 3.04, 36.58], [-5.07, 0.54, 36.59], [-4.01, 1.57, 34.52], [-6.66, 1.99, 34.48], [-5.65, 2.96, 32.41], [-4.93, 0.45, 32.42], [-2.77, 8.66, 42.82], [-3.49, -0.9, 42.8], [-2.41, 0.14, 40.74], [-3.85, 7.62, 40.77], [-2.77, 8.66, 38.68], [-3.49, -0.9, 38.67], [-2.44, 0.14, 36.61], [-3.84, 7.63, 36.64], [-2.78, 8.67, 34.59], [-3.47, -0.9, 34.45], [-2.29, 0.26, 32.29], [-3.84, 7.6, 32.62], [-6.13, -0.48, 42.82], [-8.77, -0.07, 42.8], [-7.69, 0.97, 40.74], [-7.21, -1.52, 40.77], [-6.13, -0.48, 38.68], [-8.77, -0.07, 38.67], [-7.69, 0.98, 36.59], [-7.19, -1.51, 36.58], [-6.09, -0.49, 34.42], [-8.71, -0.02, 34.54], [-7.73, 0.96, 32.29], [-7.26, -1.55, 32.43], [-4.93, 6.59, 42.82], [-7.57, 7.0, 42.8], [-6.49, 8.04, 40.74], [-6.01, 5.54, 40.77], [-4.93, 6.58, 38.68], [-7.57, 7.0, 38.67], [-6.49, 8.04, 36.58], [-6.03, 5.53, 36.62], [-4.89, 6.58, 34.61], [-7.54, 7.02, 34.46], [-6.3, 7.97, 32.26], [-5.95, 5.52, 32.72], [-1.81, 3.67, 42.82], [-4.45, 4.09, 42.8], [-3.37, 5.13, 40.74], [-2.89, 2.63, 40.77], [-1.81, 3.67, 38.68], [-4.45, 4.09, 38.67], [-3.36, 5.13, 36.59], [-2.9, 2.63, 36.6], [-1.81, 3.72, 34.54], [-4.46, 4.07, 34.49], [-3.46, 5.01, 32.23], [-2.89, 2.66, 32.66], [-8.29, -2.56, 42.82], [-1.33, 1.18, 42.8], [-9.85, -1.11, 40.74], [-11.3, 6.38, 40.77], [-8.29, -2.56, 38.68], [-1.33, 1.18, 38.67], [-9.85, -1.1, 36.59], [-11.28, 6.39, 36.61], [-8.25, -2.55, 34.51], [-1.38, 1.16, 34.57], [-9.87, -1.1, 32.63], [-11.31, 6.39, 32.62], [-7.09, 4.51, 42.82], [-9.73, 4.92, 42.8], [-8.65, 5.96, 40.74], [-8.18, 3.47, 40.77], [-7.09, 4.5, 38.68], [-9.74, 4.92, 38.67], [-8.66, 5.96, 36.58], [-8.2, 3.46, 36.59], [-7.13, 4.49, 34.52], [-9.75, 4.93, 34.44], [-8.6, 6.0, 32.36], [-8.23, 3.55, 32.45], [-9.25, 2.43, 42.82], [-2.29, 6.17, 42.8], [-10.81, 3.88, 40.74], [-10.34, 1.39, 40.77], [-9.26, 2.43, 38.68], [-2.29, 6.17, 38.67], [-10.81, 3.89, 36.58], [-10.32, 1.41, 36.6], [-9.3, 2.45, 34.44], [-2.29, 6.17, 34.44], [-10.96, 3.96, 32.29], [-10.36, 1.45, 32.39]], "relaxed_positions_A": [[-7.68, 2.22, 7.58], [-5.76, 1.11, 8.26], [-7.68, 0.01, 9.83], [-7.68, 2.22, 11.36], [-5.76, 1.11, 12.05], [-7.68, 2.22, 13.87], [-5.76, 1.11, 14.51], [-7.68, 0.0, 15.98], [-7.68, 2.22, 17.46], [-5.76, 1.11, 18.1], [-7.68, 2.22, 19.85], [-5.76, 1.11, 20.49], [-7.68, 0.0, 21.97], [-7.68, 2.22, 23.45], [-5.76, 1.11, 24.09], [-7.67, 2.19, 25.81], [-5.73, 1.11, 26.45], [-7.67, 0.04, 28.09], [-7.66, 2.18, 29.36], [-5.76, 1.16, 30.61], [-9.6, 5.54, 7.58], [-7.68, 4.43, 8.26], [-9.6, 3.33, 9.83], [-9.61, 5.54, 11.36], [-7.68, 4.44, 12.05], [-9.6, 5.54, 13.87], [-7.68, 4.44, 14.51], [-9.6, 3.33, 15.98], [-9.6, 5.54, 17.46], [-7.68, 4.44, 18.1], [-9.6, 5.54, 19.85], [-7.68, 4.44, 20.49], [-9.6, 3.33, 21.97], [-9.6, 5.54, 23.45], [-7.68, 4.44, 24.09], [-9.62, 5.52, 25.81], [-7.71, 4.41, 26.45], [-9.43, 3.25, 27.97], [-9.61, 5.52, 29.36], [-7.81, 4.34, 30.42], [-3.84, 2.22, 7.58], [-1.92, 1.11, 8.26], [-3.84, 0.01, 9.83], [-3.84, 2.22, 11.36], [-1.92, 1.11, 12.05], [-3.84, 2.22, 13.87], [-1.92, 1.11, 14.51], [-3.84, 0.0, 15.98], [-3.84, 2.22, 17.46], [-1.92, 1.11, 18.1], [-3.84, 2.22, 19.85], [-1.92, 1.11, 20.49], [-3.84, 0.0, 21.97], [-3.84, 2.22, 23.45], [-1.92, 1.11, 24.09], [-3.82, 2.25, 25.86], [-1.89, 1.18, 26.54], [-4.06, 0.12, 28.0], [-3.87, 2.26, 29.48], [-1.98, 1.04, 29.84], [-5.76, 5.54, 7.58], [-3.84, 4.43, 8.26], [-5.76, 3.33, 9.83], [-5.76, 5.54, 11.36], [-3.84, 4.44, 12.05], [-5.76, 5.54, 13.87], [-3.84, 4.44, 14.51], [-5.76, 3.33, 15.98], [-5.76, 5.54, 17.46], [-3.84, 4.44, 18.1], [-5.76, 5.54, 19.85], [-3.84, 4.44, 20.49], [-5.76, 3.33, 21.97], [-5.76, 5.54, 23.45], [-3.84, 4.44, 24.09], [-5.77, 5.53, 25.84], [-3.83, 4.49, 26.5], [-5.86, 3.24, 28.04], [-5.88, 5.48, 29.48], [-3.83, 4.56, 29.74], [-5.76, -1.11, 7.58], [-5.76, 7.76, 8.26], [-7.68, 6.66, 9.83], [-5.76, -1.11, 11.36], [-5.76, 7.76, 12.05], [-5.76, -1.11, 13.87], [-5.76, 7.76, 14.51], [-7.68, 6.65, 15.98], [-5.76, -1.11, 17.46], [-5.76, 7.76, 18.1], [-5.76, -1.11, 19.85], [-5.76, 7.76, 20.49], [-7.68, 6.65, 21.97], [-5.76, -1.11, 23.45], [-5.76, 7.76, 24.09], [-5.77, -1.13, 25.85], [-5.76, 7.73, 26.5], [-7.8, 6.53, 27.94], [-5.79, -1.05, 29.4], [-5.87, 7.71, 29.72], [-9.6, -1.11, 7.58], [-7.68, -2.22, 8.26], [-9.6, -3.32, 9.83], [-9.61, -1.11, 11.36], [-7.68, -2.22, 12.05], [-9.6, -1.11, 13.87], [-7.68, -2.22, 14.51], [0.0, 0.0, 15.98], [-9.6, -1.11, 17.46], [-7.68, -2.22, 18.1], [-9.6, -1.11, 19.85], [-7.68, -2.22, 20.49], [0.0, 0.0, 21.97], [-9.6, -1.11, 23.45], [-7.68, -2.22, 24.09], [-9.59, -1.12, 25.81], [-7.7, -2.26, 26.47], [-11.4, 6.72, 27.97], [-9.6, -1.14, 29.66], [-7.54, -2.34, 30.43], [-1.92, 5.54, 7.58], [-9.6, 1.11, 8.26], [-1.92, 3.33, 9.83], [-1.92, 5.54, 11.36], [-9.6, 1.11, 12.05], [-1.92, 5.54, 13.87], [-9.6, 1.11, 14.51], [-1.92, 3.33, 15.98], [-1.92, 5.54, 17.46], [-9.6, 1.11, 18.1], [-1.92, 5.54, 19.85], [-9.6, 1.11, 20.49], [-1.92, 3.33, 21.97], [-1.92, 5.54, 23.45], [-9.6, 1.11, 24.09], [-1.89, 5.55, 25.85], [-9.58, 1.08, 26.46], [-1.79, 3.33, 27.96], [-1.87, 5.53, 29.28], [-9.58, 1.18, 30.35], [-3.84, 8.87, 7.58], [-1.92, 7.76, 8.26], [-3.84, 6.66, 9.83], [-3.84, 8.87, 11.36], [-1.92, 7.76, 12.05], [-3.84, 8.87, 13.87], [-1.92, 7.76, 14.51], [-3.84, 6.65, 15.98], [-3.84, 8.87, 17.46], [-1.92, 7.76, 18.1], [-3.84, 8.87, 19.85], [-1.92, 7.76, 20.49], [-3.84, 6.65, 21.97], [-3.84, 8.87, 23.45], [-1.92, 7.76, 24.09], [-3.87, 8.93, 25.88], [-1.97, 7.78, 26.47], [-3.83, 6.68, 27.78], [-3.87, 8.79, 29.42], [-1.89, 7.71, 29.79], [-3.95, 1.58, 42.55], [-6.59, 2.0, 42.53], [-5.51, 3.04, 40.47], [-5.03, 0.54, 40.5], [-3.95, 1.58, 38.41], [-6.59, 2.0, 38.39], [-5.52, 3.04, 36.3], [-5.05, 0.53, 36.31], [-3.99, 1.55, 34.24], [-6.65, 1.98, 34.22], [-5.66, 2.9, 32.11], [-4.85, 0.41, 32.12], [-2.75, 8.65, 42.55], [-3.47, -0.91, 42.53], [-2.39, 0.13, 40.47], [-3.83, 7.61, 40.5], [-2.75, 8.65, 38.41], [-3.47, -0.91, 38.39], [-2.42, 0.11, 36.33], [-3.82, 7.61, 36.35], [-2.74, 8.65, 34.28], [-3.43, -0.92, 34.15], [-2.21, 0.3, 31.98], [-3.83, 7.61, 32.33], [-6.11, -0.49, 42.55], [-8.75, -0.08, 42.53], [-7.67, 0.96, 40.47], [-7.19, -1.54, 40.5], [-6.11, -0.5, 38.41], [-8.75, -0.08, 38.39], [-7.66, 0.98, 36.33], [-7.16, -1.52, 36.31], [-6.05, -0.49, 34.13], [-8.62, -0.04, 34.32], [-7.75, 0.93, 31.99], [-7.22, -1.55, 32.16], [-4.91, 6.57, 42.55], [-7.55, 6.99, 42.53], [-6.47, 8.03, 40.47], [-5.99, 5.53, 40.5], [-4.91, 6.57, 38.41], [-7.55, 6.99, 38.39], [-6.47, 8.02, 36.29], [-6.01, 5.52, 36.33], [-4.89, 6.57, 34.3], [-7.52, 7.01, 34.16], [-6.28, 7.93, 31.9], [-5.96, 5.47, 32.43], [-1.79, 3.66, 42.55], [-4.43, 4.08, 42.53], [-3.35, 5.12, 40.47], [-2.87, 2.62, 40.5], [-1.79, 3.66, 38.41], [-4.43, 4.08, 38.39], [-3.33, 5.11, 36.28], [-2.87, 2.61, 36.31], [-1.78, 3.68, 34.22], [-4.46, 4.06, 34.19], [-3.49, 5.02, 31.88], [-2.96, 2.66, 32.36], [-8.27, -2.57, 42.55], [-1.31, 1.17, 42.53], [-9.83, -1.12, 40.47], [-11.27, 6.37, 40.5], [-8.27, -2.58, 38.41], [-1.31, 1.17, 38.39], [-9.83, -1.11, 36.32], [-11.26, 6.38, 36.33], [-8.2, -2.56, 34.23], [-1.36, 1.11, 34.32], [-9.88, -1.0, 32.46], [-11.28, 6.44, 32.34], [-7.07, 4.5, 42.55], [-9.71, 4.91, 42.53], [-8.63, 5.95, 40.47], [-8.15, 3.45, 40.5], [-7.07, 4.49, 38.41], [-9.71, 4.91, 38.39], [-8.63, 5.95, 36.28], [-8.2, 3.45, 36.3], [-7.13, 4.47, 34.23], [-9.72, 4.91, 34.14], [-8.58, 6.0, 32.04], [-8.27, 3.54, 32.15], [-9.23, 2.42, 42.55], [-2.27, 6.16, 42.53], [-10.79, 3.87, 40.47], [-10.31, 1.38, 40.5], [-9.23, 2.41, 38.41], [-2.27, 6.16, 38.39], [-10.8, 3.87, 36.28], [-10.3, 1.39, 36.3], [-9.29, 2.41, 34.14], [-2.29, 6.15, 34.12], [-10.96, 4.01, 31.92], [-10.4, 1.52, 32.05]], "largest_force_eV_per_A": 0.06}, "run_times": ["structure search with the learned potential PET-MAD and D3 (256 atoms): 563 s on 16 vCPUs (AMD EPYC).", "r²SCAN+rVV10 potentials and edges of a bulk crystal in our DFT code (5 atoms): 8 s on 16 vCPUs (AMD EPYC).", "HSE06 band edges of a bulk crystal in our DFT code (5 atoms): 29 s on 16 vCPUs (AMD EPYC).", "r²SCAN+rVV10 relaxation of a slab in our DFT code, 3 runs (96 to 256 atoms): 62 to 2,647 s each on 16 vCPUs (AMD EPYC).", "r²SCAN+rVV10 single point of a slab in our DFT code (256 atoms): 468 s on 60 vCPUs (Intel Xeon).", "r²SCAN+rVV10 single point of a slab in our DFT code, 2 runs (96 to 160 atoms): 59 to 88 s each on 16 vCPUs (AMD EPYC)."]}